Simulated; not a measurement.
{"formula": "Ra2HgO2I2", "space_group": "C2/m", "property": "band gap", "method": {"name": "HSE06, without phonons or spin–orbit coupling, but for the values that name the coupling", "program": "dft", "known_error": "In our tests on crystals other than halides to which it gave 4 to 6 eV, HSE06 missed 14 measured band gaps by 0.4 eV on average, nearly always too narrow, and 28 edges of absorption by as much, either way."}, "notes": ["HSE06's band edges were sought on its k-mesh, at points where the ground state's bands lie at or near their edges, and where its own levels pointed to a narrower gap. So a place that symmetry doesn't fix is usually taken from those bands, and is only rough.", "The change that spin–orbit coupling makes to the gap is from HSE06 made self-consistent with it.", "Coordinates of k are in the reciprocal axes of the conventional cell.", "The remaining notes are on the crystal's structure and ground state.", "Nearly all the compounds of Ra from which the hull is built are copies of like elements' compounds, so a missing competing phase is likelier than usual."], "structure": {"cell": {"a": 12.649, "b": 4.51, "c": 8.967, "beta": 123.35}, "sites": [["Ra", "4i", 0.1989, 0, 0.7735], ["Hg", "2a", 0, 0, 0], ["O", "4i", 0.1777, 0, 0.0584], ["I", "4i", 0.4255, 0, 0.6433]], "relaxed_in": "r²SCAN+rVV10", "starting_structure": "a guess, made by putting other elements into another crystal's structure, with its cell estimated from like compounds, by learned potentials and a fit to DFT's volumes"}, "values": {"band_gap_eV": 4.13, "gap_type": "indirect", "valence_top_at": "near k = (1, 0.11, −0.5)", "conduction_bottom_at": "Γ", "least_direct_gap_eV": 4.36, "least_direct_gap_at": "Γ", "band_gap_with_spin_orbit_eV": 3.93, "least_direct_gap_with_spin_orbit_eV": 4.01}, "ground_state": {"method": "r²SCAN+rVV10", "program": "dft", "energy_above_hull_meV_per_atom": 0, "band_gap_eV": 3.51, "band_gap_with_spin_orbit_eV": 3.31, "magnetic_order": "none"}, "run_times": {"this_property": ["HSE06 single point with band energies, 2 runs (7 atoms): 16 s (24 k-points, bands at 2 k-points) and 25 s (30 k-points, bands at 6 k-points) on 16 vCPUs (Intel Xeon).", "HSE06+SOC single point with band energies (7 atoms, 24 k-points, bands at 2 k-points): 8.5 min on 32 vCPUs (Intel Xeon).", "Together these used 4.7 vCPU-hours."]}}